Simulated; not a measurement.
{"series": "Adsorption of trimethylsilyl compounds, Me3SiX, on Si(100)-(2×1), with one F on each dimer atom", "what_changes": "the group X", "about": "These values are gathered from the members' own records, and the series may have further members that aren't given here. A pair of members is compared in the methods that have both. The methods disagree on it if two put it in opposite orders, each by more than any stated margin, and it's otherwise too close to tell if one is within that margin. Signs are counted likewise. A percentage is null where the mean size is within the margin. Agreement between methods doesn't show that they're right.", "quantities": [{"quantity": "adsorption energy, in eV", "methods_and_checks": ["Plane-wave PAW DFT, with one adsorbate in a periodic slab's cell. A learned potential proposed the poses, r²SCAN+rVV10 relaxed the best, and the other functionals took its lowest structure, which they relaxed again on metals and left as it was elsewhere, so another form may be lower in them. Each value is for the lowest structure found in which the adsorbate stays whole, counted from the clean slab and the free adsorbate, and is negative for binding. A member that reacted in every start, or in effect in its lowest structure, is missing. Reactions weren't searched for and no barrier was calculated, so a member with no remark on a lower product may be only metastable too. Members can also differ in their cell, as each one's coverage shows, and unlike surfaces in their slab's thickness and in how fully they're ended."], "members": [{"member": "SiHMe3", "note": "0.8 per nm²; no bond to the surface; the search also met a lower product of a reaction, at -1.10 eV in r²SCAN+rVV10; its class is unchecked against measurements", "r²SCAN+rVV10": -0.44, "rev-vdW-DF2": -0.38, "RPBE-D3": -0.34, "HSE06-D3": -0.46, "ωB97M-V": -0.49}, {"member": "SiMe4", "note": "0.8 per nm²; no bond to the surface; its class is unchecked against measurements", "r²SCAN+rVV10": -0.3, "rev-vdW-DF2": -0.25, "RPBE-D3": -0.25, "HSE06-D3": -0.31, "ωB97M-V": -0.32}, {"member": "SiMe3Cl", "note": "0.8 per nm²; no bond to the surface; its class is unchecked against measurements", "r²SCAN+rVV10": -0.51, "rev-vdW-DF2": -0.45, "RPBE-D3": -0.33, "HSE06-D3": -0.54, "ωB97M-V": -0.6}, {"member": "SiMe3(NMe2)", "note": "0.8 per nm²; N bonded to the surface's Si at 2.00 Å; its class is unchecked against measurements", "r²SCAN+rVV10": -0.62, "rev-vdW-DF2": -0.54, "RPBE-D3": -0.27, "HSE06-D3": -0.55, "ωB97M-V": -0.73}, {"member": "SiMe3(NHSiMe3)", "note": "0.8 per nm²; no bond to the surface; its class is unchecked against measurements", "r²SCAN+rVV10": -0.48, "rev-vdW-DF2": -0.42, "RPBE-D3": -0.4, "HSE06-D3": -0.5, "ωB97M-V": -0.5}], "agreement": {"margin": 0.05, "all methods": {"on_each_member's_sign": {"agree": 5, "disagree": 0}, "on_each_pair's_order": {"agree": 3, "disagree": 4, "too_close_to_tell": 3}}, "rev-vdW-DF2 against r²SCAN+rVV10": {"on_each_member's_sign": {"agree": 5, "disagree": 0}, "on_each_pair's_order": {"agree": 8, "disagree": 0, "too_close_to_tell": 2}, "mean_difference": 0.062, "mean_absolute_difference_as_percent_of_the_mean_size": 13.2, "mean_absolute_difference_in_changes_between_members_as_percent_of_their_mean_size": 8.5}, "RPBE-D3 against r²SCAN+rVV10": {"on_each_member's_sign": {"agree": 5, "disagree": 0}, "on_each_pair's_order": {"agree": 3, "disagree": 3, "too_close_to_tell": 4}, "mean_difference": 0.152, "mean_absolute_difference_as_percent_of_the_mean_size": 32.3, "mean_absolute_difference_in_changes_between_members_as_percent_of_their_mean_size": 98.6}, "HSE06-D3 against r²SCAN+rVV10": {"on_each_member's_sign": {"agree": 5, "disagree": 0}, "on_each_pair's_order": {"agree": 6, "disagree": 0, "too_close_to_tell": 4}, "mean_difference": -0.002, "mean_absolute_difference_as_percent_of_the_mean_size": 6.4, "mean_absolute_difference_in_changes_between_members_as_percent_of_their_mean_size": 29.6}, "ωB97M-V against r²SCAN+rVV10": {"on_each_member's_sign": {"agree": 5, "disagree": 0}, "on_each_pair's_order": {"agree": 8, "disagree": 0, "too_close_to_tell": 2}, "mean_difference": -0.058, "mean_absolute_difference_as_percent_of_the_mean_size": 12.3, "mean_absolute_difference_in_changes_between_members_as_percent_of_their_mean_size": 35.2}}}]}